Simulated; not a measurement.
{"formula": "Gd3AgO6", "space_group": "P-1", "property": "altermagnetism and spin splitting", "method": {"name": "r²SCAN", "program": "dft", "known_error": "Its classing of a given order agreed with a second analysis for all 137 antiferromagnets in our tests, so it is as sure as the calculated order and structure."}, "notes": ["These values belong to the calculated collinear order, which may well not be the real one, and another order would have others.", "The remaining notes are on the crystal's structure and ground state.", "The gap in r²SCAN is typically 20 to 30% too narrow, by our tests.", "r²SCAN can choose the wrong magnetic order, or give one to a crystal that really has none."], "values": {"is_altermagnet": false, "largest_spin_moment_within_a_sphere_μB": 6.86}, "structure": {"cell": {"a": 3.647, "b": 5.594, "c": 7.064, "alpha": 90.5, "beta": 102.93, "gamma": 91.21}, "sites": [["Ag", "1a", 0, 0, 0], ["Gd", "1b", 0, 0, 0.5], ["Gd", "2i", 0.3876, 0.4698, 0.234], ["O", "2i", 0.1293, 0.7973, 0.7916], ["O", "2i", 0.1611, 0.3064, 0.8884], ["O", "2i", 0.4802, 0.7435, 0.4754]], "relaxed_in": "r²SCAN", "starting_structure": "a guess, made by putting other elements into another crystal's structure, and relaxing or resizing it with learned potentials"}, "ground_state": {"method": "r²SCAN", "program": "dft", "energy_above_hull_meV_per_atom": 0, "magnetic_order": "antiferromagnetic"}, "notes_on_the_results": {"notes": ["In the calculated order, spins are opposed in all of the Gd2–Gd2 pairs at 3.60 Å and in all of the Gd1–Gd1 pairs at 3.65 Å. An element's sites are numbered as they come in the structure. The real crystal's pattern can be another.", "It isn't an altermagnet, since a translation takes one spin's atoms to the other's, which makes the two spins' bands the same at every k-point. None of the orders that were searched is one."]}}